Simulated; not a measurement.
{"series": "Defects on a site of O in hexagonal La2O3, at the charge 0", "what_changes": "the guest", "about": "These values are gathered from the members' own records, and the series may have further members that aren't given here. A pair of members is compared in the methods that have both. The methods disagree on it if two put it in opposite orders, each by more than any stated margin, and it's otherwise too close to tell if one is within that margin. Signs are counted likewise. A percentage is null where the mean size is within the margin. Agreement between methods doesn't show that they're right.", "quantities": [{"quantity": "the relaxation volume, in Å³", "methods_and_checks": ["Plane-wave PAW DFT, from supercells' stresses, with each method on its own lattice. Against measurements, and as a share of their mean size, HSE06 missed the volumes of 12 dopants in Si, Ge, GaAs and diamond by 20% on average, the pressure shifts of 16 levels in Si, Ge, GaAs and InP by 19%, and the traceless dipoles of 6 defects in Si and diamond by 26%, with every clear sign right. Most of those levels' shifts are largely the band's own. No other host was checked, and so no oxide or nitride."], "members": [{"member": "C on a site of O", "HSE06": 7.7, "DD-r²SCAN": 8.1, "r²SCAN": 7.7}, {"member": "N on a site of O", "HSE06": 3.3, "DD-r²SCAN": 3.6, "r²SCAN": 3.4}, {"member": "a vacancy of O", "HSE06": 7.3, "DD-r²SCAN": 7.2, "r²SCAN": 6.7}], "agreement": {"margin": 0.7, "all methods": {"on_each_member's_sign": {"agree": 3, "disagree": 0}, "on_each_pair's_order": {"agree": 2, "disagree": 0, "too_close_to_tell": 1}}, "DD-r²SCAN against HSE06": {"on_each_member's_sign": {"agree": 3, "disagree": 0}, "on_each_pair's_order": {"agree": 2, "disagree": 0, "too_close_to_tell": 1}, "mean_difference": 0.2, "mean_absolute_difference_as_percent_of_the_mean_size": 4.4, "mean_absolute_difference_in_changes_between_members_as_percent_of_their_mean_size": 11.4}, "r²SCAN against HSE06": {"on_each_member's_sign": {"agree": 3, "disagree": 0}, "on_each_pair's_order": {"agree": 2, "disagree": 0, "too_close_to_tell": 1}, "mean_difference": -0.167, "mean_absolute_difference_as_percent_of_the_mean_size": 3.8, "mean_absolute_difference_in_changes_between_members_as_percent_of_their_mean_size": 15.9}}}]}